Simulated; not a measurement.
{"formula": "MgGa4O7", "space_group": "C2/c", "property": "elastic stiffness", "method": {"name": "r²SCAN, from the stresses under strains of about 1% with the atoms relaxed, at 0 K", "program": "dft", "known_error": "In our tests of r²SCAN on semiconductors and insulators without moments, the bulk modulus was typically 6% from the measured one (167 crystals), and the shear modulus 4%, mostly too high (57)."}, "notes": ["The constants are the independent ones, in Voigt's notation, with x along a and y in the plane of a and b.", "The first three moduli are a polycrystal's, as Hill's means of Reuss's and Voigt's bounds, and they give the sound speeds and the Debye temperature. The hydrostatic bulk modulus is a single crystal's, in the limit of zero pressure. The minimum conductivity is Cahill's estimate of what vibrations alone would carry in the same solid fully disordered, at high temperature, and isn't the crystal's.", "An elastically stable crystal can still have unstable vibrations.", "The remaining notes are on the crystal's structure and ground state.", "The gap in r²SCAN is typically 20 to 30% too narrow, by our tests."], "structure": {"cell": {"a": 12.581, "b": 8.856, "c": 5.471, "beta": 104.97}, "sites": [["Mg", "4e", 0, 0.2194, 0.25], ["Ga", "8f", 0.1212, 0.4359, 0.7133], ["Ga", "8f", 0.1465, 0.0836, 0.8319], ["O", "4e", 0, 0.4541, 0.25], ["O", "8f", 0.1014, 0.2414, 0.6141], ["O", "8f", 0.1053, 0.0849, 0.1302], ["O", "8f", 0.1994, 0.4364, 0.0553]], "relaxed_in": "r²SCAN", "starting_structure": "a guess, made by putting other elements into another crystal's structure, and relaxing or resizing it with learned potentials"}, "values": {"bulk_modulus_GPa": 127, "shear_modulus_GPa": 47.1, "young_modulus_GPa": 126, "poisson_ratio": 0.33, "elastically_stable": true, "elastic_constants_GPa": {"C11": 179, "C12": 82.3, "C13": 80.7, "C22": 207, "C23": 110, "C33": 222, "C44": 64.9, "C55": 59.4, "C66": 25.4, "C15": 4.7, "C25": 4.5, "C35": -19.9, "C46": 15.1}, "density_g_per_cm3": 4.68, "hydrostatic_bulk_modulus_GPa": 125, "bulk_modulus_bounds_GPa": [125, 128], "shear_modulus_bounds_GPa": [42.0, 52.3], "universal_anisotropy_index": 1.2, "bulk_over_shear_modulus": 2.69, "young_moduli_along_x_y_z_GPa": [137, 138, 145], "linear_compressibilities_along_x_y_z_per_TPa": [3.58, 2.3, 2.1], "longitudinal_sound_speed_km_per_s": 6.36, "transverse_sound_speed_km_per_s": 3.17, "mean_sound_speed_km_per_s": 3.56, "debye_temperature_K": 459, "minimum_lattice_thermal_conductivity_W_per_m_K": 1.3}, "ground_state": {"method": "r²SCAN", "program": "dft", "energy_above_hull_meV_per_atom": 41, "magnetic_order": "none"}, "run_times": {"this_property": ["r²SCAN relaxation in a fixed cell for the elastic constants, 9 runs (24 atoms, 64 k-points): from 9 s (1 step) to 33 s (4 steps) on 16 vCPUs (AMD EPYC), summing to 2.9 min."]}}